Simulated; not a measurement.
{"film": "amorphous In–Ga oxide (In:Ga = 2:1)", "defect": "an oxygen vacancy", "series": "Oxygen vacancies in amorphous In–Ga oxide (In:Ga = 2:1), from site to site", "method": "Plane-wave PAW DFT in our DFT code, at the one k-point (¼, ¼, ¼) and at the film's own fixed lattice. r²SCAN found the structures, with the middle of a smooth cutoff at 330 eV in the searches and then at 540 eV. HSE06, DD-PBE0 and HISS are single points at those structures, at 510 eV. DD-PBE0 has 1/ε∞ = 0.259 of exact exchange, by the film's calculated ε∞, and HISS is a double range-separated hybrid. An even number of electrons was relaxed without spin, and then tested for a lower magnetic state in r²SCAN, but in the hybrids only at saddles with a narrow gap. \"HSE06, relaxed\" is no single point, but has each structure converged again in HSE06. At each charge DFT relaxed starting structures about the site, and for a full shell that stayed there a learned potential proposed more. The lowest form at the site was taken, which needn't be the lowest in the cell. Where hops were searched, it then settled, step by step, into any lower minimum that it reaches with its electrons kept, either over less than 0.2 eV or, if that minimum is no hop away, by a way no higher than its lowest hop. Values are for the settled form unless they say otherwise. A vacancy lies at that O site of the perfect film which is left over when all O are matched to those by the least movement, so it can move while trapped electrons stay on some of the same metals. An ionised one often settles at another site, and its main level then includes that move. Annealing, which wasn't done, would let an ionised one find lower sites and the glass close up further about it, and so raise its levels. A hop moves an O or H by over 1.5 Å to another site, or changes what an H is bonded to. It keeps any trapped electrons at every minimum and saddle on its way, and in r²SCAN has a barrier back of at least 0.15 eV. Its barrier is r²SCAN's highest saddle over the start, with no zero-point energy or correction for images. Where it has several, those within 0.1 eV of that one were tested too, and some lower ones, as where its prefactor is large. Its rate adds the waiting time over any of them that lengthens the wait by a quarter or more in some method. An untested one may still be the slowest. A rate is along that one way, and counts no time in any minimum but the start. A hop's end may fall further. A single hop may be undone, so these aren't the activation energies of diffusion. Climbing-image nudged elastic bands (NEBs) ran towards the likeliest neighbouring minima. A saddle was sought at each hump, and any that converged was relaxed down both sides, until saddles, or NEBs with no hump, joined the two ends, or a few rounds had run. The lowest hops found are given, with each sort of end in turn. Rates are from harmonic transition-state theory with quantum modes and no thermal expansion, times Skodje and Truhlar's tunnelling factor for a parabolic barrier. A prefactor is one saddle's rate divided by exp(−barrier/kT), so it includes the zero-point energy, which the barrier leaves out. Every method's rate has r²SCAN's prefactor, in which any other mode within 15 cm⁻¹ of zero counts as 15. The modes are the whole cell's, at the lower cutoff. Structures and charges are r²SCAN's. In, Ga and Zn count as bonded to O within 2.65, 2.35 and 2.5 Å, and to H within 2.45, 2.2 and 2.25. A bond to O is broken or made if it passes that by 0.15 Å on both sides. Coordinates are in Å from the O, the vacant site, the H or the middle of two H.", "film's_making": "The film is modelled by 8 cubic, periodic and stoichiometric cells of 180 atoms, with no surface and no hydrogen of their own. A learned potential cooled each from a melt, at 10 K/ps from 1,900 to 700 K, at no pressure. r²SCAN relaxed the cells to zero pressure, though a cube keeps a shear stress of about 1 GPa, and aged them: it put a vacancy (neutral, and +2) or a proton at each O, or a hydride beside each metal atom, relaxed, undid that and relaxed again, and kept any form that was over 0.04 eV lower with no O–O or metal–metal bond. A wider search can still find lower ones. A sputtered or ALD film isn't made so, and its structure may differ.", "known_errors": "At 34 sites r²SCAN's search was repeated with twice the effort and another seed. Of their 50 lowest barriers, 37 stayed within 0.05 eV. The rest moved by a median of 24%, and three several-fold, mostly as the defect began in another form. At the full cutoff and with opposite finite differences, 12 hops' r²SCAN prefactors moved by 0.08 of a decade (root mean square; 20%), but the harmonic approximation itself wasn't tested. Converged again in cells eight times as large, in r²SCAN at the lower cutoff, 61 barriers moved by 0.10 eV (root mean square; 12% of their mean), and most where the defect rearranges the film widely. Nine more had saddles whose filled level lay over r²SCAN's conduction edge or within 0.3 eV of it, and at least four of those ionised. Even with their electrons kept at the defect, the nine fell by 25% on average (17% in HSE06 at those structures), and two by over 75%. At the same structures, 31 r²SCAN barriers differed in VASP by 0.05 eV (root mean square; 6%). Against the RPA at the same structures, 36 barriers of defects with H were on average 12% lower in r²SCAN, and 7 to 8% in HSE06 and DD-PBE0, while HISS's scattered by 12%. For 24 of bare vacancies, the root mean square difference was 5% in HSE06 and DD-PBE0, 10% in r²SCAN and 14% in HISS. ", "lab_check": "We found no measured barrier or rate that is known to be this defect's, so these values are unchecked. Models of films' anneals and transistors' drift that were built on like calculations have missed their tests against measurements.", "cell": {"atoms": "In48 Ga24 O108", "side_Å": 13.19, "film's_density_g/cm³": 6.44}, "site": "cell 4, site 168 (InGa2), an O that was chosen at random, apart from its cell's others", "charges": [{"charge": "+2", "start": {"vacant_O_site_in_the_perfect_film": {"its_metals_(and_how_many_O_each_has)": "Ga at 1.91 Å (5 O), Ga at 1.92 Å (5 O), In at 2.10 Å (6 O)", "Bader_charge_e": -1.29, "electron's_potential_energy_over_the_mean_at_O_eV": 0.03}}, "search": "14 relaxations at neighbouring places, 22 NEBs and 25 saddles, after pooling with another search in this cell", "hops": [{"hop": "the vacancy moves", "saddles_on_the_way": 1, "film's_change": {"furthest_move": "O by 1.87 Å", "move_over_0.5_Å": "3 O and 1 Ga", "bonds_broken": "2 In–O and 1 Ga–O", "bonds_made": "1 In–O"}, "saddle": {"its_unstable_mode_moves_most": "O", "moving_O's_metals": "Ga at 1.90 Å (4 O), Ga at 1.93 Å (5 O), In at 2.42 Å (6 O)", "atoms_within_3.5_Å_of_the_moving_O_xyz": "O 0.00 0.00 0.00; Ga 0.66 1.64 0.68; Ga -1.86 0.51 0.02; In 1.14 -2.12 -0.23; O -1.17 2.08 0.82; O 0.11 -1.65 -2.18; O -2.48 -1.20 -0.46; In -0.78 -1.21 2.47; In 1.17 0.16 -2.62; O 2.75 -0.84 -0.19; O 1.83 1.09 1.99; O 1.22 -2.01 1.98; Ga -1.64 -2.36 -1.60; O -2.73 -0.36 1.85; O -2.79 1.24 -1.45; O 1.92 2.82 0.08; O -0.62 -3.36 -0.28", "imaginary_wavenumber_cm⁻¹": 141}, "end": {"metals_about_the_emptied_site": "In2Ga2"}, "end_over_the_start_eV": {"r²SCAN": -0.7, "HSE06": -0.82, "DD-PBE0": -0.83, "HISS": -1.03, "HSE06, relaxed": -0.81}, "barrier_eV": {"r²SCAN": 0.23, "HSE06": 0.26, "DD-PBE0": 0.26, "HISS": 0.29, "HSE06, relaxed": 0.26}, "barrier's_range_across_methods": {"eV": 0.06, "percent_of_their_mean": 24}, "zero-point_change_eV": -0.02, "rates": {"100 °C": {"prefactor_THz": 8.6, "log10_of_the_rate_per_second": {"r²SCAN": 9.9, "HSE06": 9.5, "DD-PBE0": 9.4, "HISS": 9.0, "HSE06, relaxed": 9.4}, "range_in_decades": 0.8}, "250 °C": {"prefactor_THz": 8.5, "log10_of_the_rate_per_second": {"r²SCAN": 10.8, "HSE06": 10.4, "DD-PBE0": 10.4, "HISS": 10.2, "HSE06, relaxed": 10.4}, "range_in_decades": 0.6}, "400 °C": {"prefactor_THz": 8.5, "log10_of_the_rate_per_second": {"r²SCAN": 11.2, "HSE06": 11.0, "DD-PBE0": 11.0, "HISS": 10.8, "HSE06, relaxed": 11.0}, "range_in_decades": 0.5}}}, {"hop": "the vacancy moves", "saddles_on_the_way": 2, "film's_change": {"furthest_move": "O by 1.78 Å", "move_over_0.5_Å": "6 O, 2 Ga and 1 In", "bonds_broken": "4 In–O and 4 Ga–O", "bonds_made": "3 In–O and 2 Ga–O"}, "saddle": {"its_unstable_mode_moves_most": "O", "moving_O's_metals": "Ga at 1.83 Å (4 O), In at 2.04 Å (5 O)", "atoms_within_3.5_Å_of_the_moving_O_xyz": "O 0.00 0.00 0.00; Ga -1.63 0.61 -0.57; In 1.65 -1.10 -0.49; Ga -1.50 -0.68 2.24; O -2.79 0.14 0.82; O -1.40 2.28 -1.13; O 0.60 -2.90 0.05; O 0.22 -1.28 2.77; Ga 1.74 -0.24 2.51; In 0.61 2.88 -1.07; O 2.35 -0.01 -2.20; O -2.63 -0.35 -1.89; O -1.54 1.02 2.83; O 0.57 3.25 0.95", "imaginary_wavenumber_cm⁻¹": 85}, "end": {"metals_about_the_emptied_site": "In3Ga"}, "end_over_the_start_eV": {"r²SCAN": 0.41, "HSE06": 0.23, "DD-PBE0": 0.21, "HISS": -0.01, "HSE06, relaxed": 0.17}, "barrier_eV": {"r²SCAN": 0.84, "HSE06": 0.78, "DD-PBE0": 0.78, "HISS": 0.74, "HSE06, relaxed": 0.77}, "barrier's_range_across_methods": {"eV": 0.11, "percent_of_their_mean": 14}, "zero-point_change_eV": -0.01, "other_saddles_that_slow_it": [{"over_r²SCAN's_highest_eV": {"r²SCAN": -0.02, "HSE06": -0.06, "DD-PBE0": -0.06, "HISS": -0.12}, "imaginary_wavenumber_cm⁻¹": 91, "zero-point_change_eV": 0.02, "prefactor_THz": {"100 °C": 4.4, "250 °C": 5.4, "400 °C": 5.9}}], "rates": {"100 °C": {"prefactor_THz": 120.0, "log10_of_the_rate_per_second": {"r²SCAN": 1.4, "HSE06": 2.8, "DD-PBE0": 2.8, "HISS": 3.9, "HSE06, relaxed": 2.9}, "range_in_decades": 2.5}, "250 °C": {"prefactor_THz": 140.0, "log10_of_the_rate_per_second": {"r²SCAN": 4.7, "HSE06": 5.7, "DD-PBE0": 5.7, "HISS": 6.6, "HSE06, relaxed": 5.8}, "range_in_decades": 1.9}, "400 °C": {"prefactor_THz": 140.0, "log10_of_the_rate_per_second": {"r²SCAN": 6.5, "HSE06": 7.3, "DD-PBE0": 7.3, "HISS": 8.0, "HSE06, relaxed": 7.4}, "range_in_decades": 1.5}}, "notes": ["Its rates count the other saddle given too, while the barrier and the prefactor beside them are those of r²SCAN's highest alone. A height over it is from single points at both saddles, as the search left them, with spin tested only at a narrow gap. Relaxed HSE06 takes HSE06's."]}, {"hop": "the vacancy moves", "saddles_on_the_way": 2, "film's_change": {"furthest_move": "O by 2.60 Å", "move_over_0.5_Å": "4 O, 1 In and 2 Ga", "bonds_broken": "4 In–O and 2 Ga–O", "bonds_made": "4 In–O and 2 Ga–O"}, "saddle": {"its_unstable_mode_moves_most": "O", "moving_O's_metals": "Ga at 1.75 Å (4 O), In at 2.12 Å (6 O)", "atoms_within_3.5_Å_of_the_moving_O_xyz": "O 0.00 0.00 0.00; Ga -0.24 -1.45 0.96; In 0.67 2.00 -0.22; O 1.63 -1.60 -1.56; O -1.43 2.32 -0.64; O 0.84 1.49 -2.26; O 0.62 -1.17 2.55; In -0.27 -2.19 -2.12; In 2.23 0.18 2.14; O 0.96 -2.96 0.52; O -1.78 -2.41 1.24; O 2.44 1.90 1.11; Ga 1.96 -0.11 -2.71; In -1.32 1.88 -2.63", "imaginary_wavenumber_cm⁻¹": 112}, "end": {"metals_about_the_emptied_site": "In2Ga"}, "end_over_the_start_eV": {"r²SCAN": -0.57, "HSE06": -0.69, "DD-PBE0": -0.7, "HISS": -0.83, "HSE06, relaxed": -0.7}, "barrier_eV": {"r²SCAN": 0.94, "HSE06": 0.82, "DD-PBE0": 0.82, "HISS": 0.67, "HSE06, relaxed": 0.79}, "barrier's_range_across_methods": {"eV": 0.26, "percent_of_their_mean": 33}, "zero-point_change_eV": 0.02, "other_saddles_that_slow_it": [{"over_r²SCAN's_highest_eV": {"r²SCAN": -0.11, "HSE06": -0.1, "DD-PBE0": -0.1, "HISS": -0.06}, "imaginary_wavenumber_cm⁻¹": 91, "zero-point_change_eV": 0.02, "prefactor_THz": {"100 °C": 4.4, "250 °C": 5.4, "400 °C": 5.9}}], "rates": {"100 °C": {"prefactor_THz": 17.0, "log10_of_the_rate_per_second": {"r²SCAN": 0.5, "HSE06": 2.0, "DD-PBE0": 2.1, "HISS": 3.9, "HSE06, relaxed": 2.5}, "range_in_decades": 3.4}, "250 °C": {"prefactor_THz": 22.0, "log10_of_the_rate_per_second": {"r²SCAN": 4.2, "HSE06": 5.2, "DD-PBE0": 5.3, "HISS": 6.5, "HSE06, relaxed": 5.6}, "range_in_decades": 2.4}, "400 °C": {"prefactor_THz": 24.0, "log10_of_the_rate_per_second": {"r²SCAN": 6.2, "HSE06": 7.0, "DD-PBE0": 7.0, "HISS": 8.0, "HSE06, relaxed": 7.3}, "range_in_decades": 1.8}}, "notes": ["Its rates count the other saddle given too, while the barrier and the prefactor beside them are those of r²SCAN's highest alone. A height over it is from single points at both saddles, as the search left them, with spin tested only at a narrow gap. Relaxed HSE06 takes HSE06's."]}, {"hop": "the vacancy moves", "saddles_on_the_way": 2, "film's_change": {"furthest_move": "O by 2.21 Å", "move_over_0.5_Å": "6 O and 2 Ga", "bonds_broken": "4 In–O and 2 Ga–O", "bonds_made": "2 In–O and 1 Ga–O"}, "saddle": {"its_unstable_mode_moves_most": "O", "moving_O's_metals": "Ga at 1.75 Å (4 O), Ga at 1.82 Å (5 O)", "atoms_within_3.5_Å_of_the_moving_O_xyz": "O 0.00 0.00 0.00; Ga -0.15 0.77 -1.57; Ga -0.23 -0.41 1.76; O -1.02 -2.03 1.09; O 1.18 -0.30 -2.40; O -0.68 1.24 2.36; In -2.45 -1.33 -0.59; O -1.57 -0.15 -2.40; O 1.47 -0.98 2.32; O -0.07 2.53 -1.73; In 2.83 -0.88 -1.22; O -0.92 -2.69 -1.49; O 1.87 -2.62 -0.44; Ga 0.03 -3.25 0.12", "imaginary_wavenumber_cm⁻¹": 191}, "end": {"metals_about_the_emptied_site": "In2Ga2"}, "end_over_the_start_eV": {"r²SCAN": 0.3, "HSE06": 0.18, "DD-PBE0": 0.16, "HISS": 0.01, "HSE06, relaxed": 0.15}, "barrier_eV": {"r²SCAN": 1.27, "HSE06": 1.18, "DD-PBE0": 1.17, "HISS": 1.01, "HSE06, relaxed": 1.12}, "barrier's_range_across_methods": {"eV": 0.25, "percent_of_their_mean": 22}, "zero-point_change_eV": 0.03, "rates": {"100 °C": {"prefactor_THz": 9.1, "log10_of_the_rate_per_second": {"r²SCAN": -4.2, "HSE06": -3.0, "DD-PBE0": -2.8, "HISS": -0.7, "HSE06, relaxed": -2.2}, "range_in_decades": 3.4}, "250 °C": {"prefactor_THz": 12.0, "log10_of_the_rate_per_second": {"r²SCAN": 0.9, "HSE06": 1.7, "DD-PBE0": 1.8, "HISS": 3.3, "HSE06, relaxed": 2.3}, "range_in_decades": 2.5}, "400 °C": {"prefactor_THz": 13.0, "log10_of_the_rate_per_second": {"r²SCAN": 3.6, "HSE06": 4.3, "DD-PBE0": 4.4, "HISS": 5.5, "HSE06, relaxed": 4.7}, "range_in_decades": 1.9}}}], "notes": ["The search also has a saddle that r²SCAN converged from a structure to which HSE06 had carried a higher one."]}, {"charge": "0", "start": {"vacant_O_site_in_the_perfect_film": {"its_metals_(and_how_many_O_each_has)": "Ga at 1.91 Å (5 O), Ga at 1.92 Å (5 O), In at 2.10 Å (6 O)", "Bader_charge_e": -1.29, "electron's_potential_energy_over_the_mean_at_O_eV": 0.03}, "trapped_electrons": {"of_the_highest_filled_level": "In with 5 O has 20% (and gains 0.61 e), Ga with 4 O has 16% (and gains 0.46 e)", "closest_of_those_metals": "In–Ga at 2.66 Å, against 3.06 in the perfect film"}}, "search": "15 relaxations at neighbouring places, 16 NEBs and 15 saddles", "ionising": "It can give electrons to the conduction band. In r²SCAN the lowest such way found has its top 0.21 eV over the start. That is only an upper bound, and has no rate, since the band lies well over its true edge at this k-point.", "hops": "None with a converged saddle and its electrons trapped all the way was found within about 3.5 eV, which doesn't show that there is none."}], "note_on_the_runs": "A run of rough relaxations has up to four, with the time of all and the steps of the longest.", "run_times": ["rough r²SCAN relaxations of a search, in our DFT code, 8 runs (179 atoms): 131 to 503 s each on 8 vCPUs (AMD EPYC, Intel Xeon).", "rough r²SCAN bands, with their saddles and descents, in our DFT code, 38 runs (179 atoms): 98 to 1,624 s each on 8 vCPUs (AMD EPYC, Intel Xeon).", "r²SCAN saddle search and single point, in our DFT code, 7 runs (179 atoms): 221 to 464 s each on 8 vCPUs (AMD EPYC, Intel Xeon).", "HSE06 saddle search and single point, in our DFT code, 2 runs (179 atoms): 31 to 50 s each on one H200.", "a rough r²SCAN saddle and its descents, in our DFT code, 2 runs (179 atoms): 406 to 2,695 s each on 4 vCPUs (AMD EPYC 9755, Intel Xeon).", "single points in HSE06, DD-PBE0, HISS, with the search for lower states, in our DFT code, 5 runs (179 atoms): 40 to 74 s each on one H100.", "HSE06 saddle search and single point, in our DFT code, 3 runs (179 atoms): 30 to 52 s each on one H100.", "r²SCAN relaxation and single point, in our DFT code, 4 runs (179 atoms): 181 to 406 s each on 8 vCPUs (AMD EPYC, Intel Xeon).", "HSE06 relaxation and single point, in our DFT code, 2 runs (179 atoms): 22 s each on one H100.", "the whole cell's rough r²SCAN force constants, by finite differences, in our DFT code, 2 runs (179 atoms): 205 to 253 s each on one H200.", "the whole cell's rough r²SCAN force constants, by finite differences, in our DFT code, 4 runs (179 atoms): 210 to 244 s each on one H100.", "single points in HSE06, DD-PBE0, HISS, with the search for lower states, in our DFT code, 3 runs (179 atoms): 37 to 38 s each on one H200.", "HSE06 relaxation and single point, in our DFT code, 2 runs (179 atoms): 22 to 26 s each on one H200.", "single points in r²SCAN, HSE06, DD-PBE0, HISS, with the search for lower states, in our DFT code, 3 runs (179 atoms): 41 to 64 s each on one H100."]}